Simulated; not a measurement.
{"title": "N dissolved in NbB₂, between its sites and at its vacancies", "series": ["Light impurities in NbB₂, at B vacancies", "Light impurities in NbB₂, at Nb vacancies", "Light impurities in NbB₂, between the sites", "N in conducting borides, oxides and phosphides, at vacancies", "N in conducting borides, oxides and phosphides, between the sites"], "method": "Plane-wave PAW DFT in VASP 6.6.1, in a neutral periodic cell of the ideal crystal, of fixed size, with no spin–orbit coupling. The supercells have no spin, though PBEsol tested the guest's main structures for a moment. The learned potentials PET-OMat-S 1.0 and PET-MAD-S 1.6 proposed structures and shaped the optimiser's steps, and give none of the values. r²SCAN relaxed them with quicker settings: a coarse 2×2×2 k-mesh, a smearing of 0.2 eV, a cutoff of 400 eV, and softer PAW datasets, some with fewer semicore shells. Those also gave the guest's force constants, by central differences with the host held still. Its final energies are single points at 500 eV, with the recommended or harder datasets, on a 5×5×5 mesh in the coarse mesh's density (Harris's energy), extrapolated from a smearing of 0.1 eV to none. For those each structure was given any symmetry that it had within 0.1 Å, and stretched to those datasets' lattice, which was relaxed at 800 eV. r²SCAN+rVV10, PBEsol and RPBE gave single points at those structures on the coarse mesh, stretched to each one's own lattice (for r²SCAN+rVV10 only to first order, by the pressure), and take r²SCAN's correction for the mesh and its force constants. Each relaxed its own gases and elements.", "search": "Each potential relaxed the guest from starts all over the crystal and within 2.8 Å of each vacancy, and shook the lowest forms. Forms with a neighbour of another element in the vacancy, and the guest at that neighbour's site, were also sought. r²SCAN screened the unlike low ones by single points, and relaxed the likeliest. A lower form can be missed, and the guest meets no other defect or guest. Twenty random cases were searched again, harder and from another seed but with the same potentials. They gave no lower interstitial, and one trap that was 0.04 eV lower. ", "definitions": "A solution energy is that of putting one guest atom in the crystal, in the lowest form found, and is positive where that costs energy. It's static unless it has the zero-point energies, of the guest and the gas alone. At a vacancy the guest may take the empty site or lie beside it, and the removed atom joins its own pure element (α-rhombohedral B; body-centred cubic Nb), so those energies are lower in a crystal that is poor in that element, and the sites are not for one equilibrium. A binding energy is that gained when an interstitial guest meets a vacancy that is already there. A solubility is the guests per host atom in equilibrium with 1 bar of each named gas, for an ideal gas and guests that don't meet. Above about −2 it only says how far the guest's activity must fall for the solution to be dilute, and any compound that the guest forms with the host would cap it. Values at a temperature count the guest's own harmonic vibrations and its equivalent places, but not the host's vibrations, expansion, melting or changes of phase, which can be worth a decade or two. A relaxation volume is the defect's swelling of the crystal at a fixed shape: the rise in the cell's pressure times its volume, over the bulk modulus for an even scaling of the perfect crystal. A free crystal's can differ much where the crystal is anisotropic or its atoms shift under pressure, and a small one even in sign. The strain energy is roughly what the even swelling would release, and hasn't been taken off.", "known_errors": "We found no sound measurement for this sort of guest and host, so these values are unchecked. In tests, a still finer mesh moved solution and binding energies by up to 0.07 eV (6%) in eight cases, harder datasets at 600 eV by up to 0.04 eV (1%) in six, and a self-consistent density moved five solution energies by up to 0.03 eV (1%). Seventeen metals' vacancies were within 3% of a second program's. The fine mesh's own correction can be 0.6 eV (20 to 60%), so the other methods, which borrow it, aren't wholly independent. The cell's size wasn't tested. Relaxation volumes come from the coarse mesh, and were up to 12% off for five interstitials, and probably about 20% for copper's vacancy, though one doubtful test gave 50%.", "doubts": ["Some of these results are doubtful; see the notes after them."], "host": {"name": "NbB₂", "structure": "AlB₂ type", "space_group": "P6/mmm (191)", "r²SCAN lattice constants, Å": [3.101, 3.101, 3.322], "r²SCAN bulk modulus, under a uniform stretch with no relaxation, GPa": 297, "supercell": "192 sites, about 12 Å or more from their images", "formation energy, eV per atom": {"r²SCAN": -0.76, "r²SCAN+rVV10": -0.77, "PBEsol": -0.79, "RPBE": -0.72}, "r²SCAN mean Bader charges, e": {"Nb": 1.39, "B": -0.7}}, "forms": {"as an interstitial": {"solution energy, eV": {"from N₂ gas": {"static": {"r²SCAN": 3.79, "r²SCAN+rVV10": 3.72, "PBEsol": 3.85, "RPBE": 4.14}, "with zero-point energies": {"r²SCAN": 3.86, "r²SCAN+rVV10": 3.79, "PBEsol": 3.92, "RPBE": 4.21}}, "from NH₃, leaving H₂": {"static": {"r²SCAN": 4.78, "r²SCAN+rVV10": 4.72, "PBEsol": 5.08, "RPBE": 4.96}, "with zero-point energies": {"r²SCAN": 4.41, "r²SCAN+rVV10": 4.34, "PBEsol": 4.71, "RPBE": 4.6}}}, "agreement": "r²SCAN, r²SCAN+rVV10, PBEsol and RPBE put the static solution energy from N₂ gas from 3.72 to 4.14 eV, a spread of 11% of r²SCAN's value.", "log₁₀ of the solubility in this form": {"under N₂": {"100 °C": {"r²SCAN": -56.1, "r²SCAN+rVV10": -55.2, "PBEsol": -57.0, "RPBE": -60.9}, "400 °C": {"r²SCAN": -33.1, "r²SCAN+rVV10": -32.6, "PBEsol": -33.6, "RPBE": -35.8}, "800 °C": {"r²SCAN": -22.4, "r²SCAN+rVV10": -22.1, "PBEsol": -22.7, "RPBE": -24.1}}, "under NH₃ and H₂": {"100 °C": {"r²SCAN": -59.4, "r²SCAN+rVV10": -58.5, "PBEsol": -63.5, "RPBE": -62.0}, "400 °C": {"r²SCAN": -32.4, "r²SCAN+rVV10": -31.9, "PBEsol": -34.7, "RPBE": -33.8}, "800 °C": {"r²SCAN": -19.7, "r²SCAN+rVV10": -19.4, "PBEsol": -21.1, "RPBE": -20.6}}}, "r²SCAN's lowest form": {"form": "The guest lies 1.04 Å from the nearest site, which is one of B.", "guest's nearest atoms' distances, Å": {"B": [1.4, 1.4]}, "guest's Bader charge, e": -2.13, "guest's Bader volume, Å³": 9.3, "quanta of the guest's vibrations, meV": [69, 84, 137], "relaxation volume, Å³": 12.8, "strain energy of the fixed cell, eV": 0.09, "atoms around the guest (x y z from it, Å)": "B 1.09 -0.63 -0.61; B -1.09 0.63 -0.61; Nb -0.81 -1.40 1.30; Nb 0.81 1.40 1.30; B -2.45 -0.42 -0.55; B 2.45 0.42 -0.55; B -0.86 2.33 -0.55; B 0.86 -2.33 -0.55; Nb -0.80 -1.39 -2.33; Nb 0.80 1.39 -2.33; B 0.79 -0.46 2.83; B -0.79 0.46 2.83; Nb -2.40 1.39 1.19; Nb 2.40 -1.39 1.19; B -0.75 -3.10 -0.53; B -2.31 -2.20 -0.53; B 2.31 2.20 -0.53; B 0.75 3.10 -0.53"}}, "at the B vacancy": {"lone vacancy's formation energy, eV": {"r²SCAN": 0.18, "r²SCAN+rVV10": 0.22, "PBEsol": 0.37, "RPBE": 0.21}, "solution energy, with the making of the vacancy, eV": {"from N₂ gas": {"static": {"r²SCAN": 2.99, "r²SCAN+rVV10": 2.91, "PBEsol": 2.91, "RPBE": 3.31}, "with zero-point energies": {"r²SCAN": 3.01, "r²SCAN+rVV10": 2.93, "PBEsol": 2.93, "RPBE": 3.34}}, "from NH₃, leaving H₂": {"static": {"r²SCAN": 3.98, "r²SCAN+rVV10": 3.9, "PBEsol": 4.14, "RPBE": 4.13}, "with zero-point energies": {"r²SCAN": 3.56, "r²SCAN+rVV10": 3.48, "PBEsol": 3.73, "RPBE": 3.72}}}, "binding energy, eV": {"static": {"r²SCAN": 0.98, "r²SCAN+rVV10": 1.04, "PBEsol": 1.31, "RPBE": 1.05}, "with zero-point energies": {"r²SCAN": 1.02, "r²SCAN+rVV10": 1.08, "PBEsol": 1.36, "RPBE": 1.09}}, "agreement": "r²SCAN, r²SCAN+rVV10, PBEsol and RPBE put the static binding energy from 0.98 to 1.31 eV, a spread of 34% of r²SCAN's value.", "log₁₀ of the vacancies per host atom that would trap half of the guests": {"100 °C": {"r²SCAN": -14.1, "r²SCAN+rVV10": -14.9, "PBEsol": -18.7, "RPBE": -15.1}, "400 °C": {"r²SCAN": -8.1, "r²SCAN+rVV10": -8.5, "PBEsol": -10.6, "RPBE": -8.6}, "800 °C": {"r²SCAN": -5.3, "r²SCAN+rVV10": -5.6, "PBEsol": -6.9, "RPBE": -5.6}}, "in r²SCAN": {"form": "The guest is on a site of B, 0.65 Å from its centre.", "guest's nearest atoms' distances, Å": {"B": [1.47, 1.47]}, "guest's Bader charge, e": -2.11, "guest's Bader volume, Å³": 10.3, "quanta of the guest's vibrations, meV": [47, 48, 105], "relaxation volume, Å³": 4.0, "strain energy of the fixed cell, eV": 0.01, "atoms around the guest (x y z from it, Å)": "B -1.44 0.31 0.00; B 1.44 0.31 0.00; Nb 0.00 1.22 1.83; Nb 0.00 1.22 -1.83; B 0.00 -2.57 0.00; B -1.56 2.10 0.00; B 1.56 2.10 0.00; Nb 1.58 -1.62 1.72; Nb -1.58 -1.62 1.72; Nb 1.58 -1.62 -1.72; Nb -1.58 -1.62 -1.72; B 0.00 2.95 0.00; B -3.03 -0.65 0.00; B 3.03 -0.65 0.00; B 0.00 -0.66 -3.31; B 0.00 -0.66 3.31"}}, "at the Nb vacancy": {"lone vacancy's formation energy, eV": {"r²SCAN": 1.34, "r²SCAN+rVV10": 1.49, "PBEsol": 1.86, "RPBE": 1.35}, "solution energy, with the making of the vacancy, eV": {"from N₂ gas": {"static": {"r²SCAN": 4.52, "r²SCAN+rVV10": 4.52, "PBEsol": 4.63, "RPBE": 4.75}, "with zero-point energies": {"r²SCAN": 4.56, "r²SCAN+rVV10": 4.56, "PBEsol": 4.68, "RPBE": 4.79}}, "from NH₃, leaving H₂": {"static": {"r²SCAN": 5.51, "r²SCAN+rVV10": 5.52, "PBEsol": 5.86, "RPBE": 5.57}, "with zero-point energies": {"r²SCAN": 5.11, "r²SCAN+rVV10": 5.12, "PBEsol": 5.47, "RPBE": 5.18}}}, "binding energy, eV": {"static": {"r²SCAN": 0.61, "r²SCAN+rVV10": 0.69, "PBEsol": 1.08, "RPBE": 0.74}, "with zero-point energies": {"r²SCAN": 0.64, "r²SCAN+rVV10": 0.71, "PBEsol": 1.1, "RPBE": 0.77}}, "agreement": "r²SCAN, r²SCAN+rVV10, PBEsol and RPBE put the static binding energy from 0.61 to 1.08 eV, a spread of 77% of r²SCAN's value.", "log₁₀ of the vacancies per host atom that would trap half of the guests": {"100 °C": {"r²SCAN": -9.1, "r²SCAN+rVV10": -10.2, "PBEsol": -15.4, "RPBE": -10.9}, "400 °C": {"r²SCAN": -5.4, "r²SCAN+rVV10": -6.0, "PBEsol": -8.9, "RPBE": -6.3}, "800 °C": {"r²SCAN": -3.6, "r²SCAN+rVV10": -4.0, "PBEsol": -5.8, "RPBE": -4.3}}, "in r²SCAN": {"form": "The guest lies 1.34 Å from the nearest site, which is one of Nb. Site with no atom of its own within 0.7 Å: Nb (1.3 Å from the guest).", "guest's nearest atoms' distances, Å": {"B": [1.45, 1.45]}, "guest's Bader charge, e": -1.95, "guest's Bader volume, Å³": 10.4, "quanta of the guest's vibrations, meV": [55, 64, 118], "relaxation volume, Å³": 1.1, "strain energy of the fixed cell, eV": 0.0, "atoms around the guest (x y z from it, Å)": "B -0.20 -0.12 -1.43; B -0.20 -0.12 1.43; Nb -0.39 -2.12 0.00; Nb -2.04 0.72 0.00; B 1.25 -1.18 -1.75; B -0.39 1.67 -1.75; B 1.25 -1.18 1.75; B -0.39 1.67 1.75; B -1.96 -1.13 -1.68; B -1.96 -1.13 1.68; B 2.70 -0.22 -1.62; B 1.16 2.45 -1.62; B 2.70 -0.22 1.62; B 1.16 2.45 1.62; Nb 2.73 -2.04 0.00; Nb -0.40 3.38 0.00; B 2.68 1.55 -1.62; B 2.68 1.55 1.62"}}}, "notes_on_the_results": {"doubts": ["In r²SCAN, vacancies of all its elements, in the crystal's own proportions, cost only -0.20 eV each. So the real crystal is probably full of them, and the ideal one may describe it poorly."]}, "run_times": ["a perfect crystal, relaxed in r²SCAN in VASP, 4 runs (1 to 12 atoms): 56 to 417 s each on 32 vCPUs (AMD EPYC, Intel Xeon).", "a perfect crystal, relaxed in PBEsol in VASP, 3 runs (1 to 12 atoms): 43 to 209 s each on 32 vCPUs (AMD EPYC, Intel Xeon).", "a perfect crystal, relaxed in RPBE in VASP, 3 runs (1 to 12 atoms): 41 to 324 s each on 32 vCPUs (AMD EPYC).", "a perfect crystal, relaxed in r²SCAN+rVV10 in VASP, 3 runs (1 to 12 atoms): 102 to 400 s each on 32 vCPUs (AMD EPYC, Intel Xeon).", "a reference gas, relaxed in r²SCAN in VASP, with its vibrations, 3 runs (2 to 4 atoms): 197 to 542 s each on 16 vCPUs (AMD EPYC).", "a reference gas, relaxed in PBEsol in VASP, with its vibrations, 3 runs (2 to 4 atoms): 131 to 211 s each on 16 vCPUs (AMD EPYC).", "a reference gas, relaxed in RPBE in VASP, with its vibrations, 3 runs (2 to 4 atoms): 90 to 210 s each on 16 vCPUs (AMD EPYC).", "a reference gas, relaxed in r²SCAN+rVV10 in VASP, with its vibrations, 3 runs (2 to 4 atoms): 550 to 1,448 s each on 16 vCPUs (AMD EPYC).", "single points in r²SCAN and r²SCAN+rVV10 in VASP, with Bader charges by critic2, and r²SCAN's levels on the fine mesh, 9 runs (191 to 193 atoms): 3,785 to 14,879 s each on 32 vCPUs (AMD EPYC, Intel Xeon).", "a PBEsol single point in VASP, on the coarse mesh, 9 runs (191 to 193 atoms): 1,059 to 2,657 s each on 16 vCPUs (AMD EPYC, Intel Xeon).", "a RPBE single point in VASP, on the coarse mesh, 9 runs (191 to 193 atoms): 1,116 to 2,064 s each on 16 vCPUs (AMD EPYC, Intel Xeon).", "a search for forms and paths with the learned potential PET-OMat-S 1.0, which only proposes structures (193 atoms): 10,465 s on 8 vCPUs (AMD EPYC).", "a search for forms and paths with the learned potential PET-MAD-S 1.6, which only proposes structures (193 atoms): 9,003 s on 8 vCPUs (AMD EPYC).", "the choice of the next runs, with any further paths from the learned potential PET-OMat-S 1.0, 12 runs: 2 to 1,058 s each on 4 vCPUs (AMD EPYC, Intel Xeon).", "a r²SCAN single point in VASP, to screen a proposed structure, 36 runs (192 to 193 atoms): 947 to 3,744 s each on 16 vCPUs (AMD EPYC, Intel Xeon).", "a r²SCAN relaxation in VASP, with the guest's force constants, 8 runs (192 to 193 atoms): 3,287 to 9,142 s each on 32 vCPUs (AMD EPYC, Intel Xeon).", "a r²SCAN search for a saddle in VASP, with the guest's force constants and a descent to its ends, 5 runs (193 atoms): 4,319 to 17,469 s each on 32 vCPUs (AMD EPYC, Intel Xeon).", "a r²SCAN search for a saddle in VASP, from an elastic band, with the guest's force constants and a descent to its ends (193 atoms): 9,512 s on 32 vCPUs (Intel Xeon).", "PBEsol single points in VASP, with and without spin, 4 runs (192 to 193 atoms): 2,322 to 3,342 s each on 16 vCPUs (AMD EPYC, Intel Xeon).", "a search for single sites' forms with the learned potential PET-MAD-S 1.6, which only proposes structures, 2 runs (191 atoms): 535 to 598 s each on 4 vCPUs (Intel Xeon).", "a search for single sites' forms with the learned potential PET-OMat-S 1.0, which only proposes structures, 2 runs (191 atoms): 394 to 405 s each on 4 vCPUs (Intel Xeon).", "a r²SCAN relaxation in VASP, 2 runs (191 atoms): 2,281 to 2,402 s each on 32 vCPUs (AMD EPYC).", "a search for the guest's forms at a vacancy with the learned potential PET-OMat-S 1.0, which only proposes structures, 4 runs (192 atoms): 168 to 375 s each on 8 vCPUs (AMD EPYC, Intel Xeon).", "a search for the guest's forms at a vacancy with the learned potential PET-MAD-S 1.6, which only proposes structures, 2 runs (192 atoms): 332 to 631 s each on 8 vCPUs (AMD EPYC, Intel Xeon)."]}